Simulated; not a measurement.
{"material": "Pnma BaCu₂S₂(001) on P-3m1 CaMg₂Sb₂(0001)", "family": "junctions of semiconductors and insulators", "design": {"substrate": "CaMg2Sb2", "film": "BaCu2S2", "fit": 1}, "method": "One abrupt interface between two stoichiometric slabs in vacuum, at 0 K, with the film strained to the substrate. Indices are on the axes of each space group's standard setting. Each crystal was relaxed beforehand in r²SCAN+rVV10 in VASP. The learned potential PET-MAD ranked its faces and endings, and with D3 chose the arrangement, and but for magnetic metals and some other magnets set the film's thinning and inner displacements and each slab's far face, which DFT holds as they are. r²SCAN+rVV10 in our DFT code (PAW, 480 eV, dipole correction) relaxed up to 6 Å on each side of the interface, and the same atoms of each slab alone, for up to three pairs of endings. The values are those of the pair with the highest work of separation less the cost of its two cuts, which is the potential's less what the bare slabs gain in DFT. That pair's bare film is then compared, by its shape, with a table, made once beforehand, of the substrates that this library's calculations relaxed for the same cut of its face. Here the most like of them lies clearly above the lowest in a cell that tiles this one, of those with no more paired anions. So the film is also started from that lowest slab, strained to fit, and relaxed and run in the same way as the search's. It ends 0.11 J/m² lower, so the work of separation, the film's bare levels and the dipole are that film's. The field that carries the film's band edges to the interface in the joined cell is still fitted with the search's own film. Band edges are those of the unstrained bulk crystals in HSE06, plus any spin–orbit shift, lined up by the atoms' potentials in each slab's middle, and followed to the interface along any field there. The spin–orbit shifts of CaMg₂Sb₂ and BaCu₂S₂ are from r²SCAN in VASP.", "check_against_measurements": {"summary": "The valence offsets were compared with published measurements on 103 pairs, whatever face was measured, and the conduction offsets on 40, many of them derived from measured gaps. They were 0.91 and 0.93 eV off (root mean square). Half of the valence offsets were within 0.38 eV, but 19 missed by over 1 eV, and the worst by 3.9 eV. Sorted afterwards, those with a face that is said to be made neutral by a partly filled plane, or with a warning of a field, did no better than predicting no change, and those with a gap of over 6 eV were about 1.2 eV off. The work and the dipole are unchecked. About a fifth of the library was added after this comparison: most of its magnets, ordered alloys and semimetals, every crystal of over 24 atoms, and those with Pr, Nd or a noble gas.", "properties": {"valence offset": {"bar": "missed, with a mean error in a change of 0.92 eV, against a bar of 0.35 and 1.76 for predicting no change", "least_change_taken_as_resolved": "0.95 eV"}, "conduction offset": {"bar": "missed, with a mean error in a change of 0.70 eV, against a bar of 0.35 and 1.42 for predicting no change", "least_change_taken_as_resolved": "0.95 eV"}}}, "warnings": ["Nothing tests how far the two crystals would react in time, or whether this interface could be grown. Other faces, endings or oxygen contents can give very different values."], "caution": "Some of these results are doubtful; see the notes after them.", "substrate": {"formula": "CaMg2Sb2", "space_group": "P-3m1", "lattice_lengths_A": [4.652, 4.652, 7.538], "face": "(0001)", "cells_in_the_ending": 1, "outer_planes_before_relaxing": "Mg, Sb at 0.9 Å, Ca at 2.8 Å", "on_the_relaxed_bare_face": "each element's outermost atom lies at a depth of 0.0 Å for Mg, 0.6 Å for Sb and 2.6 Å for Ca", "hse06_gap_eV": 1.17, "r2scan_rvv10_gap_without_spin_orbit_coupling_eV": 1.15, "spin_orbit_coupling_included": true, "bare_ionisation_energy_eV": 3.88, "bare_electron_affinity_eV": 2.7}, "film": {"formula": "BaCu2S2", "space_group": "Pnma", "lattice_lengths_A": [9.189, 4.003, 10.32], "face": "(001)", "cells_in_the_ending": 1, "outer_planes_before_relaxing": "Cu, CuS at 0.7 Å, CuS at 1.6 Å, Cu at 2.3 Å", "on_the_relaxed_bare_face": "each element's outermost atom lies at a depth of 0.0 Å for S, 0.5 Å for Cu and 3.6 Å for Ba", "note": "The lattice lengths are the unstrained crystal's, and the bare levels the strained film's.", "hse06_gap_eV": 2.03, "r2scan_rvv10_gap_without_spin_orbit_coupling_eV": 1.29, "spin_orbit_coupling_included": true, "bare_ionisation_energy_eV": 5.87, "bare_electron_affinity_eV": 3.84}, "fit": "2 cells of BaCu₂S₂(001) on 4 of CaMg₂Sb₂(0001), with [010] along [1-100], in 75.0 Å² and 160 atoms; the film is strained by +1.2% and +0.6% in the plane and −0.4% along its normal", "values": {"valence_offset_eV": -0.42, "conduction_offset_eV": 0.43, "work_of_separation_J_per_m2": 1.21, "shortest_distance_across_A": 2.47, "interface_dipole_eV": 1.57, "alignment": "straddling (type I), with the lower conduction edge in CaMg₂Sb₂ and the higher valence edge in CaMg₂Sb₂"}, "standard_errors": {}, "definitions": {"valence_offset_eV": "The film's valence edge less the substrate's.", "conduction_offset_eV": "The film's conduction edge less the substrate's.", "work_of_separation_J_per_m2": "The energy to part the interface into two relaxed slabs, with the film still strained.", "shortest_distance_across_A": "The shortest distance between an atom of the substrate and one of the film.", "interface_dipole_eV": "How far joining raises the film's levels against the substrate's, from where a common vacuum level puts them."}, "search": ["the learned potential PET-MAD, with D3's dispersion, relaxed 48 placings of 3 pairs of endings, and has a work of separation of 1.43 J/m² for this one, against its own bare slabs", "CaMg₂Sb₂ ends, before relaxing and in one cell of its face, in Mg, Sb at 0.9 Å, Ca at 2.8 Å", "BaCu₂S₂ ends, before relaxing and in one cell of its face, in Cu, CuS at 0.7 Å, CuS at 1.6 Å, Cu at 2.3 Å"], "other_endings": ["with BaCu₂S₂ ending in BaS, Cu at 0.7 Å, CuS at 1.4 Å, CuS at 2.3 Å, the search's own cells rank 0.44 J/m² behind in the same DFT, and that pair was taken no further", "with BaCu₂S₂ ending in BaS, BaS at 1.7 Å, Cu at 2.3 Å, CuS at 3.0 Å, the search's own cells rank 0.59 J/m² behind in the same DFT, and that pair was taken no further"], "bonding": "shortest distance across 2.47 Å (S–Mg, the film's atom first); contacts within 1.17 times their covalent radii and 0.7 Å of both atoms' shortest: S–Mg 5.3 per nm² at 2.47–2.70 Å, Cu–Sb 8.0 per nm² at 2.54–2.83 Å, Cu–Mg 12.0 per nm² at 2.64–3.07 Å", "structure": {"cell_A": [[0.0, 8.057, 0.0], [-9.304, 0.0, 0.0], [0.0, 0.0, 60.48]], "symbols": "Mg Sb Ca Sb Mg Mg Sb Ca Sb Mg Mg Sb Ca Sb Mg Mg Sb Ca Sb Mg Mg Sb Ca Sb Mg Mg Sb Ca Sb Mg Mg Sb Ca Sb Mg Mg Sb Ca Sb Mg Mg Sb Ca Sb Mg Mg Sb Ca Sb Mg Mg Sb Ca Sb Mg Mg Sb Ca Sb Mg S Ba Ba S Cu Cu S S Cu Cu S Ba Ba S Cu Cu S S Cu Cu S Ba Ba S Cu Cu S S Cu Cu S Ba Ba S Cu Cu S S Cu Cu S Ba Ba S Cu Cu S S Cu Cu S Ba Ba S Cu Cu S S Cu Cu S Ba Ba S Cu Cu S S Cu Cu S Ba Ba S Cu Cu S S Cu Cu S Ba Ba S Cu Cu S S Cu Cu S Ba Ba S Cu Cu S S Cu Cu", "substrate_atoms": 60, "positions_from_the_learned_potential_A": [[-2.33, 1.35, 7.03], [-4.65, 2.69, 7.62], [-4.65, 0.0, 9.58], [-2.33, 1.34, 11.4], [-4.65, 2.69, 12.33], [-2.33, 1.34, 14.31], [-4.65, 2.69, 15.24], [-4.65, 0.0, 17.09], [-2.33, 1.34, 18.94], [-4.65, 2.69, 19.87], [-2.33, 1.34, 21.85], [-4.66, 2.7, 22.76], [-4.71, 0.03, 24.5], [-2.5, 1.25, 26.26], [-4.81, 2.86, 27.21], [-4.65, 5.38, 7.03], [-6.98, 6.72, 7.62], [-6.97, 4.03, 9.58], [-4.65, 5.37, 11.4], [-6.98, 6.71, 12.33], [-4.65, 5.37, 14.31], [-6.98, 6.71, 15.24], [-6.98, 4.03, 17.09], [-4.65, 5.37, 18.94], [-6.98, 6.71, 19.87], [-4.65, 5.37, 21.85], [-7.01, 6.72, 22.78], [-7.0, 4.04, 24.66], [-4.45, 5.44, 26.09], [-6.61, 6.76, 27.38], [-6.98, 1.35, 7.03], [-0.0, 2.69, 7.62], [-9.3, 0.0, 9.58], [-6.98, 1.34, 11.4], [0.0, 2.69, 12.33], [-6.98, 1.34, 14.31], [0.0, 2.69, 15.24], [0.0, 0.0, 17.09], [-6.98, 1.34, 18.94], [0.0, 2.69, 19.87], [-6.98, 1.34, 21.85], [-9.29, 2.67, 22.77], [-0.03, 8.04, 24.68], [-7.28, 1.43, 26.58], [-0.61, 2.46, 27.82], [-0.0, 5.38, 7.03], [-2.33, 6.72, 7.62], [-2.32, 4.03, 9.58], [0.0, 5.37, 11.4], [-2.33, 6.71, 12.33], [0.0, 5.37, 14.31], [-2.33, 6.71, 15.24], [-2.33, 4.03, 17.09], [0.0, 5.37, 18.94], [-2.33, 6.71, 19.87], [0.0, 5.37, 21.85], [-2.31, 6.71, 22.75], [-2.19, 4.0, 24.62], [-9.04, 5.22, 26.87], [-2.1, 6.65, 27.42], [-3.75, 4.16, 53.45], [-1.47, 6.18, 53.34], [-5.81, 6.18, 52.12], [-8.44, 4.16, 51.97], [-3.17, 4.16, 51.24], [-9.05, 6.17, 50.66], [-2.14, 6.18, 50.51], [-5.14, 4.16, 49.8], [-7.55, 4.17, 49.78], [-4.24, 6.18, 49.02], [-8.11, 6.18, 48.47], [-1.39, 4.16, 48.36], [-6.08, 4.16, 46.88], [-3.49, 6.18, 46.78], [-8.85, 6.16, 46.23], [-2.87, 4.19, 45.52], [-0.47, 4.16, 45.48], [-6.85, 6.21, 44.65], [-4.44, 6.17, 44.61], [-7.77, 4.2, 43.91], [-3.82, 4.19, 43.35], [-1.23, 6.2, 43.25], [-5.88, 6.2, 41.74], [-8.48, 4.19, 41.64], [-3.11, 4.2, 41.08], [-9.09, 6.18, 40.37], [-2.19, 6.21, 40.34], [-5.12, 4.16, 39.51], [-7.53, 4.19, 39.47], [-4.2, 6.16, 38.76], [-8.14, 6.18, 38.2], [-1.43, 4.16, 38.11], [-6.08, 4.16, 36.6], [-3.49, 6.18, 36.5], [-8.85, 6.16, 35.94], [-2.87, 4.19, 35.23], [-0.47, 4.16, 35.2], [-6.85, 6.21, 34.37], [-4.44, 6.17, 34.33], [-7.81, 4.17, 33.7], [-3.79, 4.16, 33.05], [-1.14, 6.17, 32.83], [-6.05, 6.04, 31.48], [-8.53, 4.13, 31.45], [-3.14, 4.09, 30.45], [-0.13, 4.88, 29.44], [-2.24, 6.11, 29.9], [-5.43, 3.96, 29.32], [-7.56, 3.41, 28.47], [-4.29, 5.83, 28.64], [-3.75, 0.13, 53.45], [-1.47, 2.15, 53.34], [-5.81, 2.15, 52.12], [-8.44, 0.13, 51.97], [-3.17, 0.14, 51.24], [-9.05, 2.15, 50.66], [-2.14, 2.15, 50.51], [-5.14, 0.13, 49.8], [-7.55, 0.14, 49.78], [-4.24, 2.15, 49.02], [-8.11, 2.15, 48.47], [-1.39, 0.13, 48.36], [-6.08, 0.13, 46.88], [-3.49, 2.15, 46.78], [-8.85, 2.13, 46.23], [-2.87, 0.16, 45.52], [-0.47, 0.13, 45.48], [-6.85, 2.18, 44.65], [-4.44, 2.15, 44.61], [-7.77, 0.17, 43.91], [-3.82, 0.16, 43.35], [-1.23, 2.17, 43.25], [-5.88, 2.18, 41.74], [-8.48, 0.16, 41.64], [-3.11, 0.18, 41.08], [-9.09, 2.15, 40.37], [-2.19, 2.18, 40.34], [-5.12, 0.13, 39.51], [-7.53, 0.16, 39.47], [-4.2, 2.14, 38.76], [-8.14, 2.15, 38.2], [-1.43, 0.14, 38.11], [-6.08, 0.13, 36.6], [-3.49, 2.15, 36.5], [-8.85, 2.13, 35.94], [-2.87, 0.16, 35.23], [-0.47, 0.13, 35.2], [-6.85, 2.18, 34.37], [-4.44, 2.15, 34.33], [-7.75, 0.18, 33.56], [-3.78, 0.08, 33.06], [-1.28, 2.16, 33.04], [-5.8, 2.03, 31.52], [-8.42, 0.23, 31.28], [-2.94, 0.04, 30.88], [-9.06, 2.24, 30.3], [-2.11, 2.1, 30.07], [-5.29, 7.94, 29.29], [-7.52, 0.78, 29.09], [-3.43, 0.92, 28.59]], "relaxed_positions_A": [[-2.33, 1.35, 7.03], [-4.65, 2.69, 7.62], [-4.65, 0.0, 9.58], [-2.33, 1.34, 11.4], [-4.65, 2.69, 12.33], [-2.33, 1.34, 14.31], [-4.65, 2.69, 15.24], [-4.65, 0.0, 17.09], [-2.33, 1.34, 18.94], [-4.65, 2.69, 19.87], [-2.33, 1.34, 21.85], [-4.66, 2.7, 22.77], [-4.69, 0.01, 24.48], [-2.51, 1.26, 26.27], [-4.81, 2.84, 27.26], [-4.65, 5.38, 7.03], [-6.98, 6.72, 7.62], [-6.97, 4.03, 9.58], [-4.65, 5.37, 11.4], [-6.98, 6.71, 12.33], [-4.65, 5.37, 14.31], [-6.98, 6.71, 15.24], [-6.98, 4.03, 17.09], [-4.65, 5.37, 18.94], [-6.98, 6.71, 19.87], [-4.65, 5.37, 21.85], [-7.02, 6.71, 22.8], [-7.0, 4.04, 24.68], [-4.46, 5.44, 26.11], [-6.6, 6.76, 27.41], [-6.98, 1.35, 7.03], [-0.0, 2.69, 7.62], [-9.3, 0.0, 9.58], [-6.98, 1.34, 11.4], [0.0, 2.69, 12.33], [-6.98, 1.34, 14.31], [0.0, 2.69, 15.24], [0.0, 0.0, 17.09], [-6.98, 1.34, 18.94], [0.0, 2.69, 19.87], [-6.98, 1.34, 21.85], [-9.28, 2.68, 22.78], [-0.05, 8.07, 24.67], [-7.3, 1.43, 26.64], [-0.62, 2.45, 27.85], [-0.0, 5.38, 7.03], [-2.33, 6.72, 7.62], [-2.32, 4.03, 9.58], [0.0, 5.37, 11.4], [-2.33, 6.71, 12.33], [0.0, 5.37, 14.31], [-2.33, 6.71, 15.24], [-2.33, 4.03, 17.09], [0.0, 5.37, 18.94], [-2.33, 6.71, 19.87], [0.0, 5.37, 21.85], [-2.3, 6.71, 22.75], [-2.2, 4.0, 24.62], [-9.04, 5.21, 26.92], [-2.11, 6.67, 27.42], [-3.74, 4.15, 53.52], [-1.46, 6.17, 53.41], [-5.8, 6.17, 52.19], [-8.43, 4.16, 52.04], [-3.16, 4.16, 51.31], [-9.04, 6.17, 50.73], [-2.13, 6.17, 50.59], [-5.14, 4.16, 49.87], [-7.54, 4.16, 49.85], [-4.23, 6.17, 49.09], [-8.1, 6.17, 48.54], [-1.38, 4.15, 48.43], [-6.07, 4.15, 46.95], [-3.48, 6.17, 46.85], [-8.84, 6.15, 46.3], [-2.87, 4.19, 45.59], [-0.46, 4.15, 45.55], [-6.84, 6.2, 44.72], [-4.43, 6.17, 44.69], [-7.76, 4.2, 43.98], [-3.81, 4.18, 43.42], [-1.22, 6.19, 43.32], [-5.87, 6.2, 41.81], [-8.47, 4.18, 41.71], [-3.1, 4.2, 41.15], [-9.08, 6.17, 40.44], [-2.18, 6.2, 40.41], [-5.11, 4.16, 39.58], [-7.52, 4.18, 39.54], [-4.19, 6.16, 38.84], [-8.13, 6.17, 38.27], [-1.42, 4.16, 38.18], [-6.07, 4.15, 36.67], [-3.48, 6.17, 36.57], [-8.84, 6.15, 36.01], [-2.87, 4.19, 35.3], [-0.46, 4.15, 35.27], [-6.84, 6.2, 34.44], [-4.43, 6.17, 34.4], [-7.84, 4.17, 33.8], [-3.81, 4.16, 33.18], [-1.18, 6.16, 32.88], [-6.01, 6.05, 31.55], [-8.52, 4.12, 31.52], [-3.05, 4.07, 30.06], [-0.14, 4.82, 29.5], [-2.19, 6.15, 29.9], [-5.43, 3.99, 29.35], [-7.55, 3.4, 28.52], [-4.3, 5.88, 28.66], [-3.74, 0.12, 53.52], [-1.46, 2.14, 53.41], [-5.8, 2.14, 52.19], [-8.43, 0.13, 52.04], [-3.16, 0.13, 51.31], [-9.04, 2.14, 50.73], [-2.13, 2.14, 50.59], [-5.14, 0.13, 49.87], [-7.54, 0.13, 49.85], [-4.23, 2.14, 49.09], [-8.1, 2.14, 48.54], [-1.38, 0.13, 48.43], [-6.07, 0.12, 46.95], [-3.48, 2.15, 46.85], [-8.84, 2.12, 46.3], [-2.87, 0.16, 45.59], [-0.46, 0.12, 45.55], [-6.84, 2.17, 44.72], [-4.43, 2.14, 44.69], [-7.76, 0.17, 43.98], [-3.81, 0.15, 43.42], [-1.22, 2.16, 43.32], [-5.87, 2.17, 41.81], [-8.47, 0.15, 41.71], [-3.1, 0.17, 41.15], [-9.08, 2.14, 40.44], [-2.18, 2.17, 40.41], [-5.11, 0.13, 39.58], [-7.52, 0.16, 39.54], [-4.19, 2.13, 38.84], [-8.13, 2.14, 38.27], [-1.42, 0.13, 38.18], [-6.07, 0.12, 36.67], [-3.48, 2.15, 36.57], [-8.84, 2.12, 36.01], [-2.87, 0.16, 35.3], [-0.46, 0.12, 35.27], [-6.84, 2.17, 34.44], [-4.43, 2.14, 34.4], [-7.79, 0.18, 33.65], [-3.8, 0.07, 33.11], [-1.3, 2.16, 33.09], [-5.78, 2.07, 31.6], [-8.39, 0.23, 31.35], [-3.02, 0.03, 30.92], [-9.03, 2.24, 30.35], [-2.08, 2.07, 30.09], [-5.27, 7.95, 29.35], [-7.49, 0.77, 29.17], [-3.4, 0.9, 28.61]], "largest_force_eV_per_A": 0.074}, "notes_on_the_results": {"warnings": ["The joined cell has rearranged, moving an atom of Cu in BaCu₂S₂ by 1.5 Å, and another search could end elsewhere.", "Alone, the slab of BaCu₂S₂ has rearranged, moving an atom of Cu by 2.9 Å. Its bare levels are that slab's, and the work is measured against it.", "The joined cell is the search's own, and wasn't started again from the lower bare film, so it may not be the lowest. A lower one would have a higher work, and could have another line-up and dipole.", "The comparison with measurements had each search's own bare slabs and joined cell, so it doesn't test a work that is found this way."]}, "run_times": ["structure search with the learned potential PET-MAD and D3 (160 atoms): 349 s on 16 vCPUs (AMD EPYC).", "r²SCAN+rVV10 potentials and edges of a bulk crystal in our DFT code, 2 runs (5 to 20 atoms): 6 to 8 s each on 16 vCPUs (AMD EPYC, Intel Xeon).", "HSE06 band edges of a bulk crystal in our DFT code (5 atoms): 7 s on 16 vCPUs (AMD EPYC).", "HSE06 band edges of a bulk crystal in our DFT code (20 atoms): 9 s on 60 vCPUs (AMD EPYC).", "r²SCAN+rVV10 relaxation of a slab in our DFT code, 7 runs (60 to 160 atoms): 32 to 1,087 s each on 16 vCPUs (Intel Xeon).", "r²SCAN+rVV10 single point of a slab in our DFT code, 7 runs (60 to 160 atoms): 28 to 553 s each on 16 vCPUs (AMD EPYC, Intel Xeon).", "r²SCAN+rVV10 relaxation of the film that starts from the table's slab in our DFT code (100 atoms): 232 s on 16 vCPUs (Intel Xeon).", "r²SCAN+rVV10 single point of the film that starts from the table's slab in our DFT code (100 atoms): 218 s on 16 vCPUs (Intel Xeon).", "HSE06 band edges of CaMg₂Sb₂, at listed points and over the zone, in our DFT code (5 atoms): 18 s on 16 vCPUs (AMD EPYC).", "HSE06 band edges of BaCu₂S₂, at listed points and over the zone, in our DFT code (20 atoms): 32 s on 16 vCPUs (AMD EPYC)."]}